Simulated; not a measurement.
{"formula": "K2RuOF4", "space_group": "Pbam", "property": "magnetic ground state among collinear orders", "method": {"name": "r²SCAN", "program": "dft", "known_error": "On insulators without a U in our tests, it told rightly whether a magnet has a net moment or is an antiferromagnet in 124 of 135, missed measured ordered moments by 0.4 μB on average, and gave an order to 9 of 22 that really have none. Its competing phases and elements may have used any of our builds. Put on one zero, their energies agreed within 0.13 meV per atom in nine of ten, but about one magnetic run in fifty ended in another state."}, "notes": ["The moments are spins alone, and a site's is that within a sphere whose radius is about 0.4 of its atom's shortest bond. That holds only a third to three quarters of a 4d or 5d ion's spin."], "caution": "Some of these results are doubtful; see the notes after them.", "structure": {"cell": {"a": 6.397, "b": 10.439, "c": 3.654}, "sites": [["K", "4g", 0.0786, 0.3439, 0], ["Ru", "2b", 0, 0, 0.5], ["O", "2a", 0, 0, 0], ["F", "4h", 0.0935, 0.8163, 0.5], ["F", "4h", 0.1961, 0.5437, 0.5]], "relaxed_in": "r²SCAN", "starting_structure": "a guess, made by putting other elements into another crystal's structure, and relaxing or resizing it with learned potentials"}, "values": {"magnetic_order": "antiferromagnetic", "kind_of_order_is_decided_in_this_method": true, "net_moment_μB_per_formula_unit": 0.0, "site_moments_μB": {"Ru": [0.66, -0.66]}, "list_of_orders": [{"order": "spins opposed in all of the Ru–Ru pairs at 3.63 Å, all at 6.14 Å and none at 6.41 Å", "energy_meV_per_magnetic_atom": -123}, {"order": "spins opposed in all of the Ru–Ru pairs at 3.63 Å, half at 6.14 Å and none at 6.41 Å", "energy_meV_per_magnetic_atom": -123}, {"order": "spins opposed in all of the Ru–Ru pairs at 3.63 Å, none at 6.14 Å and none at 6.41 Å", "energy_meV_per_magnetic_atom": -123}, {"order": "the ground state's order (spins opposed in all of the Ru–Ru pairs at 3.63 Å, half at 6.14 Å and all at 6.41 Å)", "energy_meV_per_magnetic_atom": -118}, {"order": "no moments", "energy_meV_per_magnetic_atom": 0}]}, "ground_state": {"method": "r²SCAN", "program": "dft", "energy_above_hull_meV_per_atom": 0}, "notes_on_the_results": {"notes": ["By their coarse meshes of k-points, the list's energies can be several meV off.", "Spins are opposed in all of the Ru–Ru pairs at 3.65 Å. The spins form (101) layers 1.6 Å apart, two up and two down. The pairs that O bridges at over 140° are Ru–O–Ru at 3.65 Å (180°), all opposed.", "This is the lowest state found from 13 collinear starts. The list's distances and energies, per Ru, are from rougher runs with fewer k-points, on the structure relaxed from parallel spins. With the two compared states relaxed and with the full k-points, this state lies 84 meV per Ru below the state without moments. The order that is lowest in the list ends 0.1 meV per Ru above this one. The list leaves out further states, from −59 up. In the list, the state at 0 is a metal.", "Without a U, the gap in r²SCAN of a compound with moments on an open d shell can be several times too narrow.", "The ground state leaves out spin–orbit coupling, which is strong on Ru, and can change or remove the moments, and with them the order and any gap."]}}